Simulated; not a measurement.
{"formula": "Ra2LaAg5S6", "space_group": "C2/m", "property": "Bader charges", "method": {"name": "r²SCAN+rVV10, with Bader's analysis of the density", "program": "our DFT code", "known_error": "In our tests on over 100 crystals, our DFT code's and VASP's mean charges of an element differed by 0.01 e in the median, and by about 0.3 e at most, in perchlorates, where our DFT code's match a calculation with all the electrons."}, "notes": ["Sites are numbered by element in the order of the structure's list, and are given only where an element's atoms differ by 0.05 e or more.", "A Bader charge is not an oxidation state: in a salt it's usually smaller, and in an alloy it also counts how the atoms share the space.", "Our own script averages the atoms' charges, and gives any maximum of the density on a bond between two like atoms of a non-metal or metalloid to those atoms.", "The values leave out spin–orbit coupling.", "The remaining notes are on the crystal's structure and ground state.", "Nearly all the compounds of Ra from which the hull is built are copies of like elements' compounds, so a missing competing phase is likelier than usual.", "r²SCAN+rVV10 puts Cu's and Ag's filled d levels too high, so such a compound's gap is typically 0.6 to 1.1 eV too narrow, and can close."], "values": {"mean_charges_e": {"Ag": 0.32, "Ra": 1.52, "La": 1.89, "S": -1.09}, "charges_of_unlike_sites_e": {"Ag1": 0.29, "Ag2": 0.3, "Ag3": 0.36, "S1": -1.27, "S2": -0.92, "S3": -1.07}, "mean_basin_volumes_Å3": {"Ag": 19.8, "Ra": 29.6, "La": 20.8, "S": 26.5}}, "structure": {"cell": {"a": 14.051, "b": 4.318, "c": 11.159, "beta": 93.17}, "sites": [["Ag", "2a", 0, 0, 0], ["Ag", "4i", 0.0252, 0, 0.2537], ["Ag", "4i", 0.3633, 0, 0.0358], ["Ra", "4i", 0.2477, 0, 0.7152], ["La", "2d", 0, 0.5, 0.5], ["S", "4i", 0.1318, 0, 0.4492], ["S", "4i", 0.1598, 0, 0.0907], ["S", "4i", 0.4231, 0, 0.2551]], "relaxed_in": "r²SCAN+rVV10", "starting_structure": "a guess, made by putting other elements into another crystal's structure, with its cell estimated from like compounds, by learned potentials and a fit to DFT's volumes"}, "ground_state": {"method": "r²SCAN+rVV10", "program": "our DFT code", "energy_above_hull_meV_per_atom": 0, "magnetic_order": "none"}, "run_times": {"this_property": ["Our DFT code, r²SCAN+rVV10 single point with Bader charges (14 atoms, 120 k-points): 18 s on 16 vCPUs (AMD EPYC)."]}}